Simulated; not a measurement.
{"material": "amorphous Ge₂₈Te₇₂", "family": "chalcogenide glasses", "design": {"Ge": 28, "As": 0, "Sb": 0, "Si": 0, "Ga": 0, "chalcogens": {"Te": 100}}, "nominal_atomic_percent": {"Ge": 28, "Te": 72.0}, "method": "One small cell of this glass, which a learned potential quenched from the melt. r²SCAN-D3 in the DFT code relaxed the atoms without spin, in a cell whose volume the potential had set, and HSE06 was run on the result. A gap lies between a cell's highest filled and lowest empty levels at Γ. The gap without tail states leaves about four orbitals per hundred atoms out of each band. The formation energy is from the elements' crystals, with no correction. The quench is many orders of magnitude faster than any real melt's, and the glass has no hydrogen or pores, so a deposited film may be denser or lighter. This composition may crystallise or unmix when it is really melted. In tests r²SCAN-D3 lowered the potential's resting cells by 20 to 75 meV/atom, so the potential's structures are approximate.", "check_against_measurements": "None of these values has been checked against measurements.", "atoms_in_the_cell": {"Ge": 22, "Te": 57}, "shows_crystalline_order": false, "formation_energy_ev_per_atom": 0.06, "r2scan_gap_ev": 0.397, "r2scan_gap_without_tail_states_ev": 0.995, "hse06_gap_ev": 0.546, "hse06_gap_without_tail_states_ev": 1.335, "relaxation": {"converged": true, "steps": 15, "energy_change_ev": -2.597, "largest_force_left_ev_per_angstrom": 0.059}, "structure_from_the_learned_potential": {"cubic_cell_side_angstrom": 14.041, "positions_angstrom": {"Ge": [[12.204, 9.525, 9.027], [12.559, 5.628, 9.032], [4.746, 1.156, 5.62], [4.782, 13.428, 7.402], [9.782, 8.46, 12.265], [12.638, 10.611, 5.507], [8.372, 9.74, 5.2], [9.54, 8.073, 1.828], [5.704, 1.701, 2.579], [9.913, 12.434, 13.824], [5.811, 8.619, 3.362], [13.156, 0.291, 3.656], [12.969, 3.496, 6.047], [6.643, 11.816, 8.301], [4.597, 10.212, 8.695], [7.012, 1.047, 9.954], [12.005, 5.611, 12.844], [3.077, 8.209, 1.463], [4.617, 3.347, 8.666], [0.192, 10.424, 2.346], [9.62, 12.572, 9.982], [7.009, 0.426, 0.878]], "Te": [[10.415, 0.497, 11.784], [1.241, 10.714, 11.069], [5.273, 4.27, 2.136], [13.572, 7.951, 3.004], [2.891, 11.669, 7.345], [2.506, 4.375, 1.968], [11.796, 7.891, 0.158], [3.589, 0.39, 3.404], [6.325, 11.038, 4.235], [13.036, 13.584, 11.176], [10.974, 3.604, 9.573], [4.243, 0.812, 9.567], [10.891, 7.451, 8.149], [0.73, 8.988, 8.913], [3.349, 5.126, 10.117], [4.564, 2.317, 12.866], [5.354, 5.353, 12.011], [8.442, 14.025, 7.85], [11.286, 4.44, 2.684], [10.904, 0.484, 4.951], [3.403, 7.882, 4.044], [8.602, 3.993, 2.07], [0.195, 1.869, 10.29], [13.178, 0.123, 1.04], [3.501, 13.78, 13.463], [8.503, 10.043, 0.107], [10.528, 10.502, 3.906], [13.977, 8.371, 5.746], [9.273, 13.857, 1.932], [2.259, 10.596, 0.822], [12.447, 11.511, 0.647], [8.199, 6.113, 0.326], [5.592, 8.346, 0.741], [0.537, 12.154, 4.404], [1.968, 6.307, 0.076], [7.786, 7.254, 4.486], [5.678, 12.326, 0.259], [7.126, 12.101, 10.913], [7.176, 3.568, 8.885], [12.161, 11.801, 7.751], [10.901, 4.972, 5.401], [4.678, 7.948, 7.367], [3.728, 3.504, 6.24], [12.142, 1.36, 7.332], [6.607, 7.823, 11.179], [11.383, 10.455, 11.329], [0.529, 4.885, 7.558], [8.589, 10.019, 7.792], [7.425, 1.893, 12.755], [1.227, 2.751, 12.702], [7.162, 1.577, 4.752], [9.738, 4.992, 11.691], [13.811, 6.425, 11.169], [12.856, 3.462, 0.009], [0.446, 2.478, 4.177], [6.97, 6.971, 8.563], [3.852, 9.779, 11.21]]}}, "structure_relaxed_by_dft": {"cubic_cell_side_angstrom": 14.041, "positions_angstrom": {"Ge": [[12.087, 9.352, 9.226], [12.315, 5.574, 8.844], [4.687, 1.282, 5.659], [4.689, 13.592, 7.53], [9.714, 8.359, 12.602], [12.521, 10.46, 5.683], [8.341, 9.852, 5.254], [10.034, 7.403, 2.171], [5.725, 2.047, 2.661], [9.751, 12.344, 13.949], [5.757, 8.966, 3.187], [13.206, 0.121, 3.674], [12.92, 3.223, 6.055], [6.629, 12.078, 8.397], [4.43, 10.543, 8.869], [7.634, 1.419, 9.819], [11.854, 5.28, 12.631], [3.146, 8.381, 1.15], [4.854, 3.616, 8.605], [0.153, 10.458, 2.32], [9.772, 12.553, 9.783], [7.022, 0.583, 1.103]], "Te": [[10.625, 0.415, 11.533], [1.049, 9.965, 11.712], [5.179, 4.57, 1.904], [13.724, 7.943, 3.065], [2.538, 12.195, 8.047], [2.378, 4.594, 2.01], [11.855, 7.497, 0.025], [3.624, 0.663, 3.333], [6.543, 11.325, 4.059], [13.306, 13.604, 11.172], [10.962, 3.433, 9.539], [4.797, 1.154, 9.632], [10.614, 7.507, 8.173], [0.587, 8.805, 9.076], [3.434, 5.096, 10.256], [4.403, 1.976, 13.397], [5.537, 5.646, 11.842], [8.451, 0.004, 7.645], [11.441, 4.684, 2.859], [11.019, 0.219, 5.15], [3.281, 8.382, 3.755], [9.344, 3.503, 1.354], [0.617, 1.823, 10.479], [13.556, 13.964, 1.062], [4.16, 13.372, 12.674], [8.895, 9.765, 0.779], [10.573, 10.422, 3.962], [13.914, 8.259, 5.817], [9.344, 13.931, 2.012], [2.124, 10.738, 0.531], [12.284, 11.572, 0.614], [8.19, 5.974, 0.645], [5.676, 8.705, 0.559], [0.456, 11.951, 4.615], [1.951, 6.36, 14.002], [7.538, 7.469, 4.393], [5.838, 12.349, 0.618], [7.352, 12.141, 10.937], [7.411, 3.908, 8.566], [12.044, 11.632, 7.936], [10.663, 4.46, 5.484], [3.962, 8.595, 7.147], [3.571, 3.553, 6.356], [12.516, 0.987, 7.343], [6.632, 7.782, 10.327], [11.184, 10.44, 11.407], [0.366, 4.836, 7.446], [8.321, 10.08, 7.828], [7.24, 2.153, 13.08], [1.108, 2.899, 13.016], [7.101, 1.929, 4.874], [9.559, 4.923, 11.417], [13.614, 6.243, 10.994], [12.506, 3.068, 13.872], [0.428, 2.369, 4.13], [6.087, 6.899, 7.792], [3.748, 9.379, 11.228]]}}, "run_times": ["a learned potential's quench at 0.5 K/ps in LAMMPS, 4 melts to a run, 4 runs (400 atoms): 4,784 to 4,905 s each on 4 vCPUs (AMD EPYC).", "a learned potential's quench of 6 small cells in LAMMPS (79 atoms): 164 s on 4 vCPUs (AMD EPYC).", "r²SCAN-D3 relaxation, 6 runs (79 to 81 atoms): 279 to 369 s each on 16 vCPUs (Intel Xeon).", "r²SCAN-D3 single point, 6 runs (79 to 81 atoms): 12 to 25 s each on 16 vCPUs (AMD EPYC, Intel Xeon).", "HSE06 single point, 6 runs (79 to 81 atoms): 42 to 66 s each on 16 vCPUs (Intel Xeon)."]}